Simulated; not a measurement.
{"formula": "Ra2HfSe2S2", "space_group": "I4/mmm", "property": "orbital make-up of the electronic states", "method": {"name": "r²SCAN+rVV10, with Löwdin's projections of the states", "program": "our DFT code", "known_error": "In our tests on 61 crystals, our DFT code and VASP agreed within 0.05 eV on a centre and 1 point on a share nine times in ten, but another choice of orbitals often changes a share by 10 to 60% of itself, and typically moves a centre by 0.1 eV, or by 0.3 for an early metal's d and 0.7 for a metal's p."}, "notes": ["Our DFT code projects the states on free atoms' orbitals, made orthogonal by Löwdin's method, and our own script averages over energy, so counts and shares are approximate.", "A shell's centre is the mean energy of the middle 80% of its filled states, over all its element's atoms, and its marks are the means around their 10% and 90% points. Its count includes its share of the bonds, so a formally empty shell has one too.", "Energies are from the valence-band top, and states are counted down to −17 eV. A shell may have gaps between its marks, so its centre is a mean and needn't be a level. Weight in a distant band can pull a mark far out, and the centre too.", "The shares of the highest filled and the lowest empty state are means over any states that are degenerate with them. Those within 0.3 eV can differ, since a flatter band nearby can outweigh that state.", "The rest of the states lies in shells that aren't named, such as most elements' outer s, or in no orbital, as between the atoms. Most metals' empty p shells aren't projected on, so their neighbours' counts and shares take in part of that weight.", "The empty d shell of Ra is projected on for the shares, and not for the counts.", "The d shell of Ra is wide enough to take in part of the neighbours' states, so its weight in the filled states can be too high.", "These states are calculated without spin–orbit coupling, which would split Hf 5d and Se 4p.", "The remaining notes are on the crystal's structure and ground state.", "Nearly all the compounds of Ra from which the hull is built are copies of like elements' compounds, so a missing competing phase is likelier than usual.", "With spin–orbit coupling a gap in r²SCAN+rVV10 is usually too narrow, so it needn't be nearer the real one than the gap without."], "caution": "The crystal's structure or ground state is in some doubt; see the notes after the results.", "values": {"filled_shells": {"Hf 5d": {"electrons_per_atom": 2.7, "centre_eV": null, "lower_mark_eV": null, "upper_mark_eV": -1.5}, "Se 4p": {"electrons_per_atom": 5.2, "centre_eV": -1.2, "lower_mark_eV": -2.7, "upper_mark_eV": -0.3}, "S 3p": {"electrons_per_atom": 4.9, "centre_eV": -2.48, "lower_mark_eV": -4.3, "upper_mark_eV": -0.6}}, "shares_within_0.3_eV_of_the_valence_band_top_percent": {"Se 4p": 66, "S 3p": 26, "Ra 6d": 5, "Hf 5d": 1, "the rest": 3}, "shares_within_0.3_eV_of_the_conduction_band_bottom_percent": {"Hf 5d": 84, "Ra 6d": 6, "S 3p": 5, "the rest": 5}, "shares_of_the_highest_filled_state_percent": {"Se 4p": 69, "S 3p": 25, "Ra 6d": 3, "the rest": 3}, "shares_of_the_lowest_empty_state_percent": {"Hf 5d": 89, "Ra 6d": 6, "the rest": 5}}, "structure": {"cell": {"a": 4.986, "c": 16.723}, "sites": [["Ra", "4e", 0, 0, 0.3606], ["Hf", "2a", 0, 0, 0], ["Se", "4e", 0, 0, 0.1614], ["S", "4c", 0, 0.5, 0]], "relaxed_in": "r²SCAN+rVV10", "starting_structure": "a guess, made by putting other elements into another crystal's structure, with its cell estimated from like compounds, by learned potentials and a fit to DFT's volumes"}, "ground_state": {"method": "r²SCAN+rVV10", "program": "our DFT code", "energy_above_hull_meV_per_atom": 0, "magnetic_order": "none"}, "notes_on_the_results": {"notes": ["Part of Hf 5d lies far down, among the s bands, which pull its lower mark down to −11.7 eV, and can pull its centre too, which comes out at −3.73 eV, so neither is given as a value.", "The remaining notes are on the crystal's structure and ground state.", "At its size, the gap in r²SCAN+rVV10 is typically 20 to 40% too narrow, by our tests, and can be under half the real one."]}, "run_times": {"this_property": ["Our DFT code, r²SCAN+rVV10 single point with density of states, 2 runs (7 atoms, 6×6×6 k-mesh, 12×12×12 k-mesh for the density of states): 22 to 45 s each on 16 vCPUs (Intel Xeon).", "Of these, the runs added for the analysis of the shells (methods run: r²SCAN+rVV10) used 12 vCPU-minutes.", "Of these, the runs added for the analysis of the band edges (methods run: r²SCAN+rVV10) used 5.9 vCPU-minutes.", "A calculation may also rest on runs that weren't added for it."]}}